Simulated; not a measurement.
{"material": "amorphous Sr₅₁Si₃₉Sc₁₀ oxynitride with 32% N", "family": "silicate, aluminate and oxynitride glasses", "design": {"Al": 0, "Mg": 0, "Sr": 51, "La": 0, "Y": 0, "Sc": 10, "Ta": 0, "Ti": 0, "nitrogen": 32}, "nominal_atomic_percent": {"Sr": 22.75, "Si": 17.4, "Sc": 4.46, "O": 37.66, "N": 17.72}, "method": "One small cell of this glass, which a learned potential quenched from the melt. r²SCAN in the DFT code relaxed the atoms without spin, in a cell whose volume the potential had set, and HSE06 was run on the result. A gap lies between a cell's highest filled and lowest empty levels at Γ, so tail and defect states count. The formation energy is from the elements' crystals and O₂ and N₂ molecules, with no correction. The quench is many orders of magnitude faster than any real melt's, and the glass has no hydrogen or pores, so a deposited film may be denser or lighter. This composition may crystallise, unmix or lose nitrogen when it is really melted.", "check_against_measurements": "None of these values has been checked against measurements.", "atoms_in_the_cell": {"N": 15, "O": 31, "Sc": 3, "Si": 15, "Sr": 19}, "shows_crystalline_order": false, "formation_energy_ev_per_atom": -2.534, "r2scan_gap_ev": 2.721, "hse06_gap_ev": 3.517, "relaxation": {"converged": true, "steps": 7, "energy_change_ev": -0.166, "largest_force_left_ev_per_angstrom": 0.056}, "structure_from_the_learned_potential": {"cubic_cell_side_angstrom": 10.829, "positions_angstrom": {"N": [[8.124, 6.107, 9.967], [0.921, 9.784, 10.708], [4.654, 2.796, 0.027], [6.75, 0.156, 3.308], [6.986, 2.125, 8.711], [4.642, 7.088, 3.276], [6.964, 1.555, 5.77], [0.789, 10.522, 4.007], [0.12, 7.806, 4.557], [1.691, 8.78, 2.217], [7.908, 1.951, 1.248], [0.756, 0.24, 8.139], [2.311, 1.334, 10.334], [2.251, 5.837, 4.089], [9.242, 1.066, 7.333]], "O": [[7.006, 10.426, 0.599], [5.093, 10.816, 9.423], [1.883, 7.127, 0.071], [2.802, 9.764, 8.732], [5.233, 10.25, 5.485], [3.86, 1.0, 1.935], [8.232, 3.637, 6.793], [9.999, 3.952, 0.775], [7.902, 9.724, 5.448], [7.098, 6.833, 2.019], [0.604, 2.25, 6.179], [10.531, 5.062, 4.81], [3.67, 9.084, 0.248], [4.132, 6.647, 6.017], [10.428, 7.041, 8.787], [9.176, 10.378, 2.143], [2.307, 3.122, 1.494], [2.469, 4.427, 9.899], [10.63, 1.527, 0.888], [9.726, 2.719, 3.139], [2.774, 8.562, 4.649], [8.241, 6.774, 7.274], [7.07, 6.605, 4.612], [6.065, 4.651, 3.089], [1.256, 6.159, 6.577], [3.518, 2.332, 5.269], [4.891, 8.205, 8.845], [0.062, 2.875, 8.738], [4.42, 3.835, 8.216], [8.396, 8.755, 9.017], [4.942, 5.388, 10.336]], "Sc": [[0.392, 10.603, 1.883], [0.987, 2.988, 10.555], [6.229, 1.384, 10.409]], "Si": [[7.697, 0.32, 1.916], [6.713, 0.014, 5.033], [9.497, 2.563, 1.529], [8.761, 7.151, 8.801], [4.21, 9.494, 9.519], [4.092, 4.071, 9.81], [7.861, 2.053, 7.221], [1.272, 8.864, 3.861], [1.673, 10.805, 9.525], [10.812, 1.658, 7.601], [6.145, 6.312, 3.286], [0.804, 6.274, 4.962], [3.483, 6.977, 4.534], [2.004, 8.662, 0.59], [3.311, 1.965, 0.759]], "Sr": [[10.229, 4.867, 7.425], [1.236, 3.231, 3.824], [6.139, 8.063, 6.515], [2.472, 7.031, 8.508], [6.566, 7.971, 10.724], [8.261, 4.375, 4.523], [5.222, 2.318, 3.561], [4.395, 9.637, 2.833], [9.99, 9.029, 6.932], [10.335, 6.354, 0.346], [3.072, 4.426, 6.32], [3.228, 5.624, 1.539], [9.229, 0.096, 9.808], [8.59, 8.288, 3.575], [6.697, 4.848, 8.213], [2.343, 0.249, 5.863], [6.997, 4.527, 0.741], [9.534, 0.926, 4.774], [4.924, 1.477, 7.367]]}}, "structure_relaxed_by_dft": {"cubic_cell_side_angstrom": 10.829, "positions_angstrom": {"N": [[8.123, 6.172, 9.977], [0.95, 9.797, 10.684], [4.656, 2.8, 0.015], [6.75, 0.149, 3.351], [7.045, 2.03, 8.747], [4.639, 7.073, 3.275], [6.955, 1.564, 5.793], [0.778, 10.513, 4.015], [0.116, 7.795, 4.579], [1.613, 8.766, 2.203], [7.91, 1.915, 1.234], [0.783, 0.252, 8.081], [2.326, 1.351, 10.273], [2.23, 5.808, 4.101], [9.271, 1.081, 7.282]], "O": [[6.96, 10.397, 0.663], [5.119, 10.774, 9.485], [1.888, 7.112, 0.064], [2.833, 9.765, 8.714], [5.221, 10.272, 5.524], [3.889, 0.978, 1.895], [8.212, 3.652, 6.849], [9.918, 3.967, 0.785], [7.88, 9.725, 5.489], [7.108, 6.858, 2.044], [0.64, 2.269, 6.143], [10.498, 5.058, 4.824], [3.66, 9.056, 0.256], [4.112, 6.627, 6.014], [10.438, 7.051, 8.789], [9.163, 10.362, 2.178], [2.311, 3.091, 1.474], [2.491, 4.431, 9.884], [10.635, 1.539, 0.879], [9.721, 2.719, 3.138], [2.768, 8.535, 4.627], [8.239, 6.824, 7.305], [7.054, 6.567, 4.627], [6.077, 4.651, 3.058], [1.237, 6.149, 6.584], [3.502, 2.348, 5.214], [4.894, 8.177, 8.857], [0.092, 2.862, 8.714], [4.456, 3.824, 8.203], [8.456, 8.811, 9.044], [4.984, 5.377, 10.311]], "Sc": [[0.383, 10.59, 1.871], [1.019, 2.962, 10.517], [6.223, 1.369, 10.459]], "Si": [[7.684, 0.304, 1.945], [6.702, 0.022, 5.07], [9.488, 2.554, 1.528], [8.777, 7.201, 8.82], [4.212, 9.464, 9.538], [4.115, 4.075, 9.792], [7.873, 2.051, 7.216], [1.254, 8.864, 3.871], [1.677, 10.8, 9.479], [0.011, 1.668, 7.551], [6.148, 6.304, 3.288], [0.782, 6.257, 4.978], [3.475, 6.949, 4.53], [1.985, 8.653, 0.585], [3.325, 1.947, 0.733]], "Sr": [[10.2, 4.896, 7.43], [1.24, 3.244, 3.809], [6.105, 8.067, 6.504], [2.442, 7.042, 8.485], [6.604, 8.019, 10.737], [8.236, 4.334, 4.549], [5.201, 2.344, 3.542], [4.41, 9.644, 2.806], [9.941, 9.132, 6.942], [10.363, 6.328, 0.319], [3.016, 4.354, 6.366], [3.261, 5.616, 1.53], [9.174, 0.216, 9.772], [8.579, 8.275, 3.636], [6.689, 4.936, 8.222], [2.377, 0.286, 5.813], [7.052, 4.549, 0.733], [9.53, 0.921, 4.73], [4.944, 1.441, 7.44]]}}, "run_times": ["a learned potential's quench at 7 K/ps in LAMMPS, 4 melts to a run, 4 runs (397 to 403 atoms): 4,090 to 4,182 s each on 4 vCPUs (AMD EPYC).", "a learned potential's quench of 6 small cells in LAMMPS (81 atoms): 199 s on 4 vCPUs (AMD EPYC).", "r²SCAN relaxation, 6 runs (78 to 83 atoms): 33 to 130 s each on 16 vCPUs (AMD EPYC, Intel Xeon).", "r²SCAN single point, 6 runs (78 to 83 atoms): 6 to 14 s each on 16 vCPUs (AMD EPYC, Intel Xeon).", "HSE06 single point, 6 runs (78 to 83 atoms): 15 to 28 s each on 16 vCPUs (AMD EPYC, Intel Xeon)."]}